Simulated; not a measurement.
{"series": "Paramagnetic pairs with Si on a site of Ga in wurtzite GaN, at the charge 0", "what_changes": "its partner (a small v is a vacancy)", "about": "These values are gathered from the members' own records, and the series may have further members that aren't given here. A pair of members is compared in the methods that have both. The methods disagree on it if two put it in opposite orders, each by more than any stated margin, and it's otherwise too close to tell if one is within that margin. Signs are counted likewise. A percentage is null where the mean size is within the margin. Agreement between methods doesn't show that they're right.", "quantities": [{"quantity": "the principal hyperfine coupling of ⁶⁹Ga, for the shell and along the axis where it's largest in HSE06, in MHz", "methods_and_checks": ["These are calculated by DFT in VASP, in HSE06, a dielectric-dependent PBE0, r²SCAN and PBEsol, all at HSE06's static structure, with no spin–orbit coupling. Even in the hybrids, a small isotropic part can be off by tens of per cent or more for that reason, as each record's tests on radicals show. Each cell has one k-point. For the same spin density a coupling goes as 1/S. Against measured couplings, HSE06's median error in size was 7% for nuclei other than transition-metal guests' own, which passed our check, and 39% for those, which missed it: d³ and d⁵ ions were too small, and the d⁷ and d⁸ ions of Co, Ni and Cu too large."], "members": [{"member": "Fe_Ga, S = 2", "HSE06": 11.9, "DD-PBE0": 12.8, "r²SCAN": 14.0, "PBEsol": 16.4}, {"member": "Li_Ga, S = 1/2", "HSE06": -96.9, "DD-PBE0": -92.8, "r²SCAN": -96.5, "PBEsol": -71.2}, {"member": "Mn_Ga, S = 5/2", "HSE06": 10.3, "DD-PBE0": 11.1, "r²SCAN": 12.3, "PBEsol": 14.1}, {"member": "v_Ga, S = 1", "note": "another state is close", "HSE06": -55.8, "DD-PBE0": -53.0, "r²SCAN": -55.6, "PBEsol": -45.5}], "agreement": {"margin": 1.0, "all methods": {"on_each_member's_sign": {"agree": 4, "disagree": 0}, "on_each_pair's_order": {"agree": 6, "disagree": 0}}, "DD-PBE0 against HSE06": {"on_each_member's_sign": {"agree": 4, "disagree": 0}, "on_each_pair's_order": {"agree": 6, "disagree": 0}, "mean_difference": 2.15, "mean_absolute_difference_as_percent_of_the_mean_size": 4.9, "mean_absolute_difference_in_changes_between_members_as_percent_of_their_mean_size": 3.0}, "r²SCAN against HSE06": {"on_each_member's_sign": {"agree": 4, "disagree": 0}, "on_each_pair's_order": {"agree": 6, "disagree": 0}, "mean_difference": 1.18, "mean_absolute_difference_as_percent_of_the_mean_size": 2.7, "mean_absolute_difference_in_changes_between_members_as_percent_of_their_mean_size": 1.9}, "PBEsol against HSE06": {"on_each_member's_sign": {"agree": 4, "disagree": 0}, "on_each_pair's_order": {"agree": 6, "disagree": 0}, "mean_difference": 11.1, "mean_absolute_difference_as_percent_of_the_mean_size": 25.3, "mean_absolute_difference_in_changes_between_members_as_percent_of_their_mean_size": 18.2}}}, {"quantity": "the principal hyperfine coupling of ¹⁴N, for the shell and along the axis where it's largest in HSE06, in MHz", "methods_and_checks": ["These are calculated by DFT in VASP, in HSE06, a dielectric-dependent PBE0, r²SCAN and PBEsol, all at HSE06's static structure, with no spin–orbit coupling. Even in the hybrids, a small isotropic part can be off by tens of per cent or more for that reason, as each record's tests on radicals show. Each cell has one k-point. For the same spin density a coupling goes as 1/S. Against measured couplings, HSE06's median error in size was 7% for nuclei other than transition-metal guests' own, which passed our check, and 39% for those, which missed it: d³ and d⁵ ions were too small, and the d⁷ and d⁸ ions of Co, Ni and Cu too large."], "members": [{"member": "Fe_Ga, S = 2", "HSE06": 4.13, "DD-PBE0": 4.32, "r²SCAN": 5.55, "PBEsol": 4.77}, {"member": "Li_Ga, S = 1/2", "HSE06": 103.0, "DD-PBE0": 96.9, "r²SCAN": 118.0, "PBEsol": 66.3}, {"member": "Mn_Ga, S = 5/2", "HSE06": 1.88, "DD-PBE0": 1.99, "r²SCAN": 3.06, "PBEsol": 2.09}, {"member": "v_Ga, S = 1", "note": "another state is close", "HSE06": 57.0, "DD-PBE0": 54.1, "r²SCAN": 66.3, "PBEsol": 41.9}], "agreement": {"margin": 1.0, "all methods": {"on_each_member's_sign": {"agree": 4, "disagree": 0}, "on_each_pair's_order": {"agree": 6, "disagree": 0}}, "DD-PBE0 against HSE06": {"on_each_member's_sign": {"agree": 4, "disagree": 0}, "on_each_pair's_order": {"agree": 6, "disagree": 0}, "mean_difference": -2.17, "mean_absolute_difference_as_percent_of_the_mean_size": 5.6, "mean_absolute_difference_in_changes_between_members_as_percent_of_their_mean_size": 6.1}, "r²SCAN against HSE06": {"on_each_member's_sign": {"agree": 4, "disagree": 0}, "on_each_pair's_order": {"agree": 6, "disagree": 0}, "mean_difference": 6.72, "mean_absolute_difference_as_percent_of_the_mean_size": 16.2, "mean_absolute_difference_in_changes_between_members_as_percent_of_their_mean_size": 13.9}, "PBEsol against HSE06": {"on_each_member's_sign": {"agree": 4, "disagree": 0}, "on_each_pair's_order": {"agree": 6, "disagree": 0}, "mean_difference": -12.7, "mean_absolute_difference_as_percent_of_the_mean_size": 31.7, "mean_absolute_difference_in_changes_between_members_as_percent_of_their_mean_size": 35.7}}}]}